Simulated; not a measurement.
{"material": "F-43m BP(110) on Pnma SnSe(100)", "family": "junctions of semiconductors and insulators", "design": {"substrate": "SnSe", "film": "BP", "fit": 1}, "method": "One abrupt interface between two stoichiometric slabs in vacuum, at 0 K, with the film strained to the substrate. Indices are on the axes of each space group's standard setting. Each crystal was relaxed beforehand in r²SCAN+rVV10 in VASP. The learned potential PET-MAD ranked its faces and endings, and with D3 chose the arrangement, and but for magnetic metals and some other magnets set the film's thinning and inner displacements and each slab's far face, which DFT holds as they are. r²SCAN+rVV10 in our DFT code (PAW, 480 eV, dipole correction) relaxed up to 6 Å on each side of the interface, and the same atoms of each slab alone, for up to three pairs of endings. The values are those of the pair with the highest work of separation less the cost of its two cuts, which is the potential's less what the bare slabs gain in DFT. Band edges are those of the unstrained bulk crystals in HSE06, plus any spin–orbit shift from r²SCAN in VASP, lined up by the atoms' potentials in each slab's middle, and followed to the interface along any field there.", "check_against_measurements": {"summary": "The valence offsets were compared with published measurements on 103 pairs, whatever face was measured, and the conduction offsets on 40, many of them derived from measured gaps. They were 0.91 and 0.93 eV off (root mean square). Half of the valence offsets were within 0.38 eV, but 19 missed by over 1 eV, and the worst by 3.9 eV. Sorted afterwards, those with a face that is said to be made neutral by a partly filled plane, or with a warning of a field, did no better than predicting no change, and those with a gap of over 6 eV were about 1.2 eV off. The work and the dipole are unchecked. About a fifth of the library was added after this comparison: most of its magnets, ordered alloys and semimetals, every crystal of over 24 atoms, and those with Pr, Nd or a noble gas.", "properties": {"valence offset": {"bar": "missed, with a mean error in a change of 0.92 eV, against a bar of 0.35 and 1.76 for predicting no change", "least_change_taken_as_resolved": "0.95 eV"}, "conduction offset": {"bar": "missed, with a mean error in a change of 0.70 eV, against a bar of 0.35 and 1.42 for predicting no change", "least_change_taken_as_resolved": "0.95 eV"}}}, "known_limit": "Our DFT code often warns that a k-mesh, which is shifted off Γ, lacks the crystal's symmetry. For 107 bulk crystals with that warning, the HSE06 gaps were within 0.1 eV of VASP's. Its effect on the slabs is untested.", "warnings": ["Nothing tests how far the two crystals would react in time, or whether this interface could be grown. Other faces, endings or oxygen contents can give very different values."], "caution": "Some of these results are doubtful; see the notes after them.", "substrate": {"formula": "SnSe", "space_group": "Pnma", "lattice_lengths_A": [11.486, 4.112, 4.608], "face": "(100)", "cells_in_the_ending": 1, "outer_planes_before_relaxing": "Sn, Se at 0.3 Å, Se at 2.7 Å", "on_the_relaxed_bare_face": "each element's outermost atom lies at a depth of 0.0 Å for Sn and 0.3 Å for Se", "hse06_gap_eV": 0.98, "r2scan_rvv10_gap_without_spin_orbit_coupling_eV": 0.84, "spin_orbit_coupling_included": true, "bare_ionisation_energy_eV": 4.73, "bare_electron_affinity_eV": 3.75}, "film": {"formula": "BP", "space_group": "F-43m", "lattice_lengths_A": [4.527, 4.527, 4.527], "face": "(110)", "cells_in_the_ending": 1, "outer_planes_before_relaxing": "BP, BP at 1.6 Å", "on_the_relaxed_bare_face": "each element's outermost atom lies at a depth of 0.0 Å for P and 0.5 Å for B", "note": "The lattice lengths are the unstrained crystal's, and the bare levels the strained film's.", "hse06_gap_eV": 1.95, "r2scan_rvv10_gap_without_spin_orbit_coupling_eV": 1.38, "spin_orbit_coupling_included": false, "bare_ionisation_energy_eV": 5.99, "bare_electron_affinity_eV": 4.04}, "fit": "4 cells of BP(110) on 3 of SnSe(100), with [001] along [001], in 56.8 Å² and 160 atoms; the film is strained by +1.8% and −3.6% in the plane and +0.0% along its normal", "values": {"valence_offset_eV": -0.27, "conduction_offset_eV": 0.7, "work_of_separation_J_per_m2": 0.74, "shortest_distance_across_A": 2.07, "interface_dipole_eV": 0.99, "alignment": "straddling (type I), with the lower conduction edge in SnSe and the higher valence edge in SnSe"}, "standard_errors": {}, "definitions": {"valence_offset_eV": "The film's valence edge less the substrate's.", "conduction_offset_eV": "The film's conduction edge less the substrate's.", "work_of_separation_J_per_m2": "The energy to part the interface into two relaxed slabs, with the film still strained.", "shortest_distance_across_A": "The shortest distance between an atom of the substrate and one of the film.", "interface_dipole_eV": "How far joining raises the film's levels against the substrate's, from where a common vacuum level puts them."}, "search": ["the learned potential PET-MAD, with D3's dispersion, relaxed 32 placings, and has a work of separation of 0.89 J/m² for this one", "SnSe ends, before relaxing and in one cell of its face, in Sn, Se at 0.3 Å, Se at 2.7 Å", "BP ends, before relaxing and in one cell of its face, in BP, BP at 1.6 Å"], "other_endings": [], "bonding": "shortest distance across 2.07 Å (B–Se, the film's atom first); contacts within 1.17 times their covalent radii and 0.7 Å of both atoms' shortest: B–Se 3.5 per nm² at 2.07–2.09 Å, B–Sn 3.5 per nm² at 2.33–2.49 Å, P–Sn 5.3 per nm² at 2.63–2.69 Å", "structure": {"cell_A": [[0.0, 4.608, 0.0], [-12.337, 0.0, 0.0], [0.0, 0.0, 57.6]], "symbols": "Sn Se Se Sn Sn Se Se Sn Sn Se Se Sn Sn Se Se Sn Sn Se Se Sn Sn Se Se Sn Sn Se Se Sn Sn Se Se Sn Sn Se Se Sn Sn Se Se Sn Sn Se Se Sn Sn Se Se Sn B P B P B P B P B P B P B P B P B P B P B P B P B P B P B P B P B P B P B P B P B P B P B P B P B P B P B P B P B P B P B P B P B P B P B P B P B P B P B P B P B P B P B P B P B P B P B P B P B P B P B P B P B P B P B P B P", "substrate_atoms": 48, "positions_from_the_learned_potential_A": [[-5.16, 4.13, 6.86], [-7.21, 2.27, 7.16], [-5.16, 4.58, 9.56], [-7.21, 1.81, 9.86], [-5.14, 2.87, 12.62], [-7.2, 0.09, 12.96], [-5.14, 2.39, 15.35], [-7.2, 0.56, 15.68], [-5.14, 4.04, 18.37], [-7.2, 2.22, 18.7], [-5.14, 4.52, 21.09], [-7.2, 1.74, 21.43], [-5.12, 3.2, 23.96], [-7.18, 0.3, 24.39], [-3.6, 0.42, 27.82], [-5.39, 3.05, 27.27], [-1.04, 4.13, 6.86], [-3.1, 2.27, 7.16], [-1.05, 4.58, 9.56], [-3.1, 1.81, 9.86], [-1.03, 2.87, 12.62], [-3.08, 0.09, 12.96], [-1.03, 2.39, 15.35], [-3.08, 0.56, 15.68], [-1.03, 4.04, 18.37], [-3.08, 2.22, 18.7], [-1.03, 4.52, 21.09], [-3.08, 1.74, 21.43], [-1.01, 3.16, 24.04], [-3.08, 0.25, 24.44], [-0.42, 2.38, 26.55], [-1.21, 4.05, 28.24], [-9.27, 4.13, 6.86], [-11.32, 2.27, 7.16], [-9.27, 4.58, 9.56], [-11.33, 1.81, 9.86], [-9.25, 2.87, 12.62], [-11.31, 0.09, 12.96], [-9.25, 2.39, 15.35], [-11.31, 0.56, 15.68], [-9.25, 4.04, 18.37], [-11.31, 2.22, 18.7], [-9.25, 4.52, 21.09], [-11.31, 1.74, 21.43], [-9.26, 3.31, 23.86], [-11.3, 0.35, 24.31], [-7.12, 0.41, 27.85], [-9.66, 3.9, 28.06], [-11.52, 3.55, 50.26], [-9.98, 4.52, 50.74], [-9.98, 1.01, 49.02], [-11.52, 2.14, 49.0], [-11.52, 3.32, 47.4], [-9.98, 4.48, 47.41], [-9.98, 1.01, 45.81], [-11.52, 2.18, 45.81], [-11.52, 3.31, 44.21], [-9.98, 4.48, 44.21], [-9.98, 1.01, 42.61], [-11.52, 2.18, 42.61], [-11.52, 3.31, 41.01], [-9.98, 4.48, 41.01], [-9.98, 1.01, 39.41], [-11.52, 2.18, 39.41], [-11.52, 3.31, 37.81], [-9.98, 4.48, 37.81], [-9.98, 1.01, 36.21], [-11.52, 2.18, 36.21], [-11.52, 3.31, 34.62], [-9.97, 4.48, 34.62], [-9.98, 1.0, 33.03], [-11.51, 2.17, 33.04], [-11.51, 3.27, 31.43], [-9.99, 4.46, 31.44], [-9.97, 0.96, 29.88], [-11.49, 2.1, 29.82], [-2.27, 3.55, 50.26], [-0.73, 4.52, 50.74], [-0.73, 1.01, 49.02], [-2.27, 2.14, 49.0], [-2.27, 3.32, 47.4], [-0.73, 4.48, 47.41], [-0.73, 1.01, 45.81], [-2.27, 2.18, 45.81], [-2.27, 3.31, 44.21], [-0.73, 4.48, 44.21], [-0.73, 1.01, 42.61], [-2.27, 2.18, 42.61], [-2.27, 3.31, 41.01], [-0.73, 4.48, 41.01], [-0.73, 1.01, 39.41], [-2.27, 2.18, 39.41], [-2.27, 3.31, 37.81], [-0.73, 4.48, 37.81], [-0.73, 1.01, 36.21], [-2.27, 2.18, 36.21], [-2.27, 3.32, 34.62], [-0.73, 4.48, 34.63], [-0.72, 1.01, 33.04], [-2.27, 2.18, 33.04], [-2.25, 3.33, 31.47], [-0.7, 4.46, 31.47], [-0.71, 1.0, 29.91], [-2.19, 2.22, 29.88], [-5.35, 3.55, 50.26], [-3.81, 4.52, 50.74], [-3.81, 1.01, 49.02], [-5.35, 2.14, 49.0], [-5.35, 3.32, 47.4], [-3.81, 4.48, 47.41], [-3.81, 1.01, 45.81], [-5.35, 2.18, 45.81], [-5.35, 3.31, 44.21], [-3.81, 4.48, 44.21], [-3.81, 1.01, 42.61], [-5.35, 2.18, 42.61], [-5.35, 3.31, 41.01], [-3.81, 4.48, 41.01], [-3.81, 1.01, 39.41], [-5.35, 2.18, 39.41], [-5.35, 3.31, 37.81], [-3.81, 4.48, 37.81], [-3.81, 1.01, 36.21], [-5.35, 2.18, 36.21], [-5.35, 3.31, 34.6], [-3.82, 4.49, 34.59], [-3.81, 1.02, 32.98], [-5.35, 2.2, 32.97], [-5.35, 3.37, 31.36], [-3.79, 4.51, 31.36], [-3.78, 1.11, 29.77], [-5.35, 2.23, 29.77], [-8.44, 3.55, 50.26], [-6.9, 4.52, 50.74], [-6.9, 1.01, 49.02], [-8.44, 2.14, 49.0], [-8.44, 3.32, 47.4], [-6.9, 4.48, 47.41], [-6.9, 1.01, 45.81], [-8.44, 2.18, 45.81], [-8.44, 3.31, 44.21], [-6.9, 4.48, 44.21], [-6.9, 1.01, 42.61], [-8.44, 2.18, 42.61], [-8.44, 3.31, 41.01], [-6.9, 4.48, 41.01], [-6.9, 1.01, 39.41], [-8.44, 2.18, 39.41], [-8.44, 3.31, 37.81], [-6.9, 4.48, 37.81], [-6.9, 1.01, 36.21], [-8.44, 2.18, 36.21], [-8.43, 3.31, 34.62], [-6.89, 4.49, 34.59], [-6.89, 1.02, 32.98], [-8.43, 2.18, 33.02], [-8.45, 3.32, 31.44], [-6.92, 4.51, 31.35], [-6.93, 1.11, 29.77], [-8.52, 2.2, 29.84]], "relaxed_positions_A": [[-5.16, 4.13, 6.86], [-7.21, 2.27, 7.16], [-5.16, 4.58, 9.56], [-7.21, 1.81, 9.86], [-5.14, 2.87, 12.62], [-7.2, 0.09, 12.96], [-5.14, 2.39, 15.35], [-7.2, 0.56, 15.68], [-5.14, 4.04, 18.37], [-7.2, 2.22, 18.7], [-5.14, 4.52, 21.09], [-7.2, 1.74, 21.43], [-5.12, 3.11, 24.09], [-7.17, 0.24, 24.37], [-3.6, 0.4, 27.82], [-5.38, 3.03, 27.26], [-1.04, 4.13, 6.86], [-3.1, 2.27, 7.16], [-1.05, 4.58, 9.56], [-3.1, 1.81, 9.86], [-1.03, 2.87, 12.62], [-3.08, 0.09, 12.96], [-1.03, 2.39, 15.35], [-3.08, 0.56, 15.68], [-1.03, 4.04, 18.37], [-3.08, 2.22, 18.7], [-1.03, 4.52, 21.09], [-3.08, 1.74, 21.43], [-0.96, 3.16, 24.09], [-3.07, 0.19, 24.43], [-0.31, 2.37, 26.57], [-1.18, 4.03, 28.28], [-9.27, 4.13, 6.86], [-11.32, 2.27, 7.16], [-9.27, 4.58, 9.56], [-11.33, 1.81, 9.86], [-9.25, 2.87, 12.62], [-11.31, 0.09, 12.96], [-9.25, 2.39, 15.35], [-11.31, 0.56, 15.68], [-9.25, 4.04, 18.37], [-11.31, 2.22, 18.7], [-9.25, 4.52, 21.09], [-11.31, 1.74, 21.43], [-9.23, 3.29, 23.75], [-11.25, 0.33, 24.27], [-7.13, 0.4, 27.83], [-9.67, 3.95, 28.12], [-11.53, 3.55, 50.28], [-9.99, 4.52, 50.76], [-9.99, 1.01, 49.05], [-11.53, 2.14, 49.03], [-11.53, 3.31, 47.42], [-9.99, 4.48, 47.43], [-9.99, 1.01, 45.83], [-11.53, 2.18, 45.83], [-11.53, 3.31, 44.23], [-9.99, 4.48, 44.23], [-9.99, 1.01, 42.63], [-11.53, 2.18, 42.63], [-11.53, 3.31, 41.03], [-9.99, 4.48, 41.03], [-9.99, 1.01, 39.43], [-11.53, 2.18, 39.43], [-11.53, 3.31, 37.83], [-9.99, 4.48, 37.83], [-9.99, 1.01, 36.23], [-11.53, 2.18, 36.23], [-11.53, 3.32, 34.64], [-9.99, 4.47, 34.64], [-9.99, 1.01, 33.05], [-11.53, 2.16, 33.05], [-11.54, 3.28, 31.46], [-10.01, 4.44, 31.46], [-10.0, 1.01, 29.94], [-11.54, 2.1, 29.84], [-2.28, 3.55, 50.28], [-0.74, 4.52, 50.76], [-0.74, 1.01, 49.05], [-2.28, 2.14, 49.03], [-2.28, 3.31, 47.42], [-0.74, 4.48, 47.43], [-0.74, 1.01, 45.83], [-2.28, 2.18, 45.83], [-2.28, 3.31, 44.23], [-0.74, 4.48, 44.23], [-0.74, 1.01, 42.63], [-2.28, 2.18, 42.63], [-2.28, 3.31, 41.03], [-0.74, 4.48, 41.03], [-0.74, 1.01, 39.43], [-2.28, 2.18, 39.43], [-2.28, 3.31, 37.83], [-0.74, 4.48, 37.83], [-0.74, 1.01, 36.23], [-2.28, 2.18, 36.23], [-2.29, 3.32, 34.64], [-0.74, 4.47, 34.65], [-0.74, 1.01, 33.07], [-2.29, 2.18, 33.06], [-2.28, 3.32, 31.49], [-0.73, 4.45, 31.5], [-0.74, 0.98, 29.95], [-2.2, 2.21, 29.9], [-5.37, 3.55, 50.28], [-3.82, 4.52, 50.76], [-3.82, 1.01, 49.05], [-5.37, 2.14, 49.03], [-5.36, 3.31, 47.42], [-3.82, 4.48, 47.43], [-3.82, 1.01, 45.83], [-5.37, 2.18, 45.83], [-5.36, 3.31, 44.23], [-3.82, 4.48, 44.23], [-3.82, 1.01, 42.63], [-5.37, 2.18, 42.63], [-5.36, 3.31, 41.03], [-3.82, 4.48, 41.03], [-3.82, 1.01, 39.43], [-5.37, 2.18, 39.43], [-5.36, 3.31, 37.83], [-3.82, 4.48, 37.83], [-3.82, 1.01, 36.23], [-5.37, 2.18, 36.23], [-5.37, 3.31, 34.62], [-3.83, 4.49, 34.62], [-3.83, 1.02, 33.0], [-5.37, 2.2, 32.98], [-5.37, 3.36, 31.36], [-3.81, 4.5, 31.37], [-3.79, 1.1, 29.78], [-5.37, 2.21, 29.78], [-8.45, 3.55, 50.28], [-6.91, 4.52, 50.76], [-6.91, 1.01, 49.05], [-8.45, 2.14, 49.03], [-8.45, 3.31, 47.42], [-6.91, 4.48, 47.43], [-6.91, 1.01, 45.83], [-8.45, 2.18, 45.83], [-8.45, 3.31, 44.23], [-6.91, 4.48, 44.23], [-6.91, 1.01, 42.63], [-8.45, 2.18, 42.63], [-8.45, 3.31, 41.03], [-6.91, 4.48, 41.03], [-6.91, 1.01, 39.43], [-8.45, 2.18, 39.43], [-8.45, 3.31, 37.83], [-6.91, 4.48, 37.83], [-6.91, 1.01, 36.23], [-8.45, 2.18, 36.23], [-8.44, 3.31, 34.63], [-6.9, 4.49, 34.61], [-6.9, 1.02, 32.99], [-8.44, 2.18, 33.03], [-8.46, 3.32, 31.46], [-6.93, 4.51, 31.36], [-6.94, 1.11, 29.77], [-8.54, 2.22, 29.84]], "largest_force_eV_per_A": 0.043}, "notes_on_the_results": {"warnings": ["The joined cell has next to no gap in r²SCAN, so the offsets depend on how the states there are filled.", "The joined cell has rearranged, moving an atom of Se in SnSe by 3.1 Å, and another search could end elsewhere.", "The crystals have begun to react or mix, and the values include that. These atoms have lost at least half of their shortest bonds to their own crystal, and are bonded to the other: 1 Sn of SnSe (from Se to B)."]}, "run_times": ["structure search with the learned potential PET-MAD and D3 (160 atoms): 459 s on 16 vCPUs (AMD EPYC).", "r²SCAN+rVV10 potentials and edges of a bulk crystal in our DFT code, 2 runs (2 to 8 atoms): 6 to 18 s each on 16 vCPUs (AMD EPYC, Intel Xeon).", "HSE06 band edges of a bulk crystal in our DFT code, 2 runs (2 to 8 atoms): 7 to 15 s each on 16 vCPUs (AMD EPYC, Intel Xeon).", "r²SCAN+rVV10 relaxation of a slab in our DFT code, 3 runs (48 to 160 atoms): 78 to 533 s each on 16 vCPUs (AMD EPYC, Intel Xeon).", "r²SCAN+rVV10 single point of a slab in our DFT code, 3 runs (48 to 160 atoms): 35 to 153 s each on 16 vCPUs (AMD EPYC, Intel Xeon)."]}